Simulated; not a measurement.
{"formula": "Y2MgIrO6", "space_group": "P2_1/c", "property": "orbital make-up of the electronic states", "method": {"name": "r²SCAN, with Löwdin's projections of the states", "program": "our DFT code", "known_error": "In our tests on 61 crystals, our DFT code and VASP agreed within 0.05 eV on a centre and 1 point on a share nine times in ten, but another choice of orbitals often changes a share by 10 to 60% of itself, and typically moves a centre by 0.1 eV, or by 0.3 for an early metal's d and 0.7 for a metal's p."}, "notes": ["Our DFT code projects the states on free atoms' orbitals, made orthogonal by Löwdin's method, and our own script averages over energy, so counts and shares are approximate.", "A shell's centre is the mean energy of the middle 80% of its filled states, over all its element's atoms, and its marks are the means around their 10% and 90% points. Its count includes its share of the bonds, so a formally empty shell has one too.", "What a shell has below the lowest energy that is counted, as in the 2s bands of N, O and F, is left out, so its count can be short.", "Energies are from the valence-band top, and states are counted down to −12 eV. A shell may have gaps between its marks, so its centre is a mean and needn't be a level. Weight in a distant band can pull a mark far out, and the centre too.", "The shares of the highest filled and the lowest empty state are means over any states that are degenerate with them. Those within 0.3 eV can differ, since a flatter band nearby can outweigh that state.", "The rest of the states lies in shells that aren't named, such as most elements' outer s, or in no orbital, as between the atoms. Most metals' empty p shells aren't projected on, so their neighbours' counts and shares take in part of that weight.", "The d shell of Y is wide enough to take in part of the neighbours' states, so its weight in the filled states can be too high.", "These states are calculated without spin–orbit coupling, which would split Ir 5d, and could mix or swap the make-up of the band edges.", "The remaining notes are on the crystal's structure and ground state.", "The ground state's band edges weren't searched for again with spin–orbit coupling, so its gap with that may be too wide. The ground state's two gaps alone don't show whether spin–orbit coupling has inverted the bands.", "The magnetic orders were compared without spin–orbit coupling, which is strong on Ir, and can change which is lowest.", "r²SCAN can choose the wrong magnetic order, or give one to a crystal that really has none."], "caution": "The crystal's structure or ground state is in some doubt; see the notes after the results.", "structure": {"cell": {"a": 5.299, "b": 5.675, "c": 9.278, "beta": 124.97}, "sites": [["Y", "4e", 0.2726, 0.0747, 0.7473], ["Mg", "2a", 0, 0, 0], ["Ir", "2d", 0.5, 0, 0.5], ["O", "4e", 0.1337, 0.0417, 0.2533], ["O", "4e", 0.2463, 0.6968, 0.0606], ["O", "4e", 0.3789, 0.1999, 0.0601]], "relaxed_in": "r²SCAN", "starting_structure": "a guess, made by putting other elements into another crystal's structure, and relaxing or resizing it with learned potentials"}, "values": {"filled_shells": {"Y 4d": {"electrons_per_atom": 1.2, "centre_eV": -4.36, "lower_mark_eV": -6.4, "upper_mark_eV": -2.0}, "Ir 5d": {"electrons_per_atom": 6.7, "centre_eV": -3.53, "lower_mark_eV": -6.5, "upper_mark_eV": -0.2}, "O 2p": {"electrons_per_atom": 5.0, "centre_eV": -3.89, "lower_mark_eV": -6.3, "upper_mark_eV": -1.9}}, "shares_within_0.3_eV_of_the_valence_band_top_percent": {"Ir 5d": 55, "O 2p": 40, "Y 4d": 3, "the rest": 2}, "shares_within_0.3_eV_of_the_conduction_band_bottom_percent": {"Ir 5d": 61, "O 2p": 33, "Y 4d": 3, "the rest": 2}, "shares_of_the_highest_filled_state_percent": {"Ir 5d": 56, "O 2p": 39, "Y 4d": 4, "the rest": 2}, "shares_of_the_lowest_empty_state_percent": {"Ir 5d": 62, "O 2p": 31, "Y 4d": 4, "the rest": 2}}, "ground_state": {"method": "r²SCAN", "program": "our DFT code", "energy_above_hull_meV_per_atom": 31, "magnetic_order": "antiferromagnetic"}, "notes_on_the_results": {"notes": ["The remaining notes are on the crystal's structure and ground state.", "Without a U, the gap in r²SCAN of a compound with moments on an open d shell can be several times too narrow."]}, "run_times": {"this_property": ["Our DFT code, r²SCAN single point with density of states (40 atoms, 80 k-points, 490-point k-mesh for the density of states, spin-polarised): 2.5 min on 16 vCPUs (AMD EPYC)."]}}